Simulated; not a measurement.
{"property": "segregation of a dopant, solute or vacancy to a planar fault", "host": "Re", "host_structure": "hcp", "fault": "I2 stacking fault on (0 0 0 1)", "guest": "interstitial F", "series": ["Interstitials at the I2 stacking fault on (0 0 0 1) in hcp Re"], "definition": "A segregation energy is that of the cell with the guest at a site, less that with it at the reference, 11.6 Å from the fault's middle. A negative one means that the fault binds the guest.", "method": "r²SCAN, with plane waves and PAW, in a fixed periodic cell of 144 sites, in which the faults lie 27 Å apart and the guest 9.6 Å from its images. The learned potential PET-MAD, which knows no charge, relaxed 12 starts, in the empty spheres near the fault and far from it. r²SCAN relaxed every atom from 5 starts, among them the potential's lowest forms, keeping each start's symmetry. The plane waves faded out smoothly about a cutoff of 570 eV, with Gaussian smearing of 0.2 eV, and energies are taken to zero width. It was relaxed on 4×4×1 k-points, and its energy is on 7×7×2. The DFT code's search for lower electronic states ran on each final structure, on the coarser mesh, and included magnetic ones. PBEsol and RPBE repeated the main sites as single points on r²SCAN's structures, at 510 and 510 eV. The structures were scaled by 0.997 for PBEsol and 1.009 for RPBE, which brings the pure host to that functional's own volume. There is no spin–orbit coupling, and no vibration or temperature. Neighbours are listed out to 3.34 Å, or to 1.22 times the nearest one's distance if that is more.", "known_errors": "These segregation energies haven't been checked against measurements. Wider or longer cells, or denser k-meshes, moved the energies of ten substitutional solutes in nonmagnetic elemental metals by 0.005 eV (5%) on average, and at most by 0.02. Larger cells weren't tried in compounds. A search with three times the starts and no symmetry changed one of 13 cases drawn at random, none of them an interstitial, by over 0.01 eV. That was Ni in TiN, by 0.06, which can leave its site in several directions. A metal's expansion is an estimate, corrected by the finer mesh's stress and a guessed stiffness, and can differ by 0.05 Å from its relaxed structure's.", "segregation_energy_on_the_lowest_site_found_in_the_fault's_own_layers_eV": {"r2SCAN": -0.895, "PBEsol": -0.803, "RPBE": -0.876}, "agreement": "The methods agree on the sign. They span 0.092, or 11% of their mean size.", "sites": [{"height_ang": -0.56, "segregation_energy_eV": {"r2SCAN": -0.895, "PBEsol": -0.803, "RPBE": -0.876}, "r2SCAN": {"neighbours_ang": "3 Re at 2.075, 1 Re at 2.086, 2 Re at 3.192, 1 Re at 3.197, 4 Re at 3.211, 4 Re at 3.221, 1 Re at 3.233", "bader_charge_e": -0.77, "segregation_on_the_coarser_mesh_eV": -0.889}}, {"height_ang": 1.68, "segregation_energy_eV": {"r2SCAN": -0.708}, "r2SCAN": {"neighbours_ang": "4 Re at 2.066, 2 Re at 3.188, 1 Re at 3.196, 7 Re at 3.225, 2 Re at 3.228", "bader_charge_e": -0.77, "segregation_on_the_coarser_mesh_eV": -0.699}}, {"height_ang": 2.59, "segregation_energy_eV": {"r2SCAN": 0.007}, "r2SCAN": {"neighbours_ang": "1 Re at 2.009, 3 Re at 2.035, 1 Re at 3.039, 6 Re at 3.131, 2 Re at 3.284, 1 Re at 3.290", "bader_charge_e": -0.77, "segregation_on_the_coarser_mesh_eV": 0.025}}, {"height_ang": 4.1, "segregation_energy_eV": {"r2SCAN": 0.188}, "r2SCAN": {"neighbours_ang": "1 Re at 2.003, 3 Re at 2.030, 1 Re at 3.044, 6 Re at 3.129, 3 Re at 3.271", "bader_charge_e": -0.77, "segregation_on_the_coarser_mesh_eV": 0.21}}, {"height_ang": -11.55, "role": "the reference", "stands_at_eV": 0.0, "r2SCAN": {"neighbours_ang": "1 Re at 2.004, 3 Re at 2.034, 1 Re at 3.030, 4 Re at 3.137, 2 Re at 3.144, 2 Re at 3.270, 1 Re at 3.275", "bader_charge_e": -0.77}}], "relaxation_volume_at_the_reference_from_the_cell's_pressure_r2SCAN_ang3": 11.8, "clean_fault_r2SCAN": {"energy_mJ_per_m2": 201, "expansion_along_the_normal_ang": 0.01, "volume_for_each_site_ang3": 14.71}, "perfect_crystal_r2SCAN": {"space_group": "P6_3/mmc (194)", "unstrained_cell_to_which_the_indices_refer": {"a_ang": 2.759, "b_ang": 2.759, "c_ang": 4.461, "alpha": 90.0, "beta": 90.0, "gamma": 120.0}, "bulk_modulus_at_fixed_shape_and_sites_GPa": 387}, "structures_r2SCAN": {"about": "The atoms are those nearest the guest, in Å from it, with z along the fault's normal.", "cell_ang": [[8.276, -4.778, 0.0], [0.0, 9.557, 0.0], [-1.379, -0.796, 26.776]], "at_a_height_of_-0.56_ang": ["F 0.000 0.000 0.000", "Re 0.007 1.943 -0.729", "Re 1.686 -0.965 -0.729", "Re -1.684 -0.972 -0.727", "Re 0.003 0.002 2.086", "Re 0.005 -3.148 -0.533", "Re -2.724 1.578 -0.533", "Re 2.730 1.576 -0.528", "Re -1.370 -2.384 1.657", "Re -2.750 0.005 1.657", "Re 1.381 -2.381 1.654", "Re -1.372 2.387 1.654", "Re -1.364 0.793 -2.807", "Re 0.005 -1.578 -2.807", "Re 1.384 2.390 1.658", "Re 2.761 0.003 1.658", "Re 1.377 0.795 -2.815", "Re -1.411 0.816 3.993", "Re 0.001 -1.630 3.993", "Re 1.416 0.817 3.993", "Re -1.378 4.065 -0.540", "Re 2.832 -3.226 -0.540", "Re -2.809 -1.622 -2.875", "Re 2.823 -1.622 -2.865", "Re 0.006 3.256 -2.865", "Re -4.105 -2.370 1.713", "Re -2.751 -1.588 3.926", "Re 2.754 -1.589 3.924", "Re 0.001 3.179 3.924", "Re -2.722 3.183 -2.824"], "at_the_reference": ["F 0.000 0.000 0.000", "Re -0.003 -0.002 2.004", "Re -1.568 -0.905 -0.925", "Re 0.002 1.811 -0.924", "Re 1.570 -0.904 -0.924", "Re -0.003 -0.002 -3.030", "Re 1.396 -2.379 1.496", "Re -1.362 2.398 1.496", "Re 1.358 2.400 1.497", "Re 2.758 -0.024 1.497", "Re -1.404 -2.382 1.496", "Re -2.765 -0.024 1.496", "Re 0.001 -3.192 -0.710", "Re -2.764 1.597 -0.710", "Re 2.769 1.599 -0.710", "Re 1.409 2.390 -2.983", "Re 2.774 0.026 -2.983", "Re 1.362 -2.420 -2.986", "Re -1.415 2.389 -2.986", "Re -1.370 -2.420 -2.983", "Re -2.781 0.024 -2.983", "Re -1.426 -0.823 3.851", "Re 0.002 1.645 3.851", "Re 1.426 -0.821 3.851", "Re -1.379 4.020 -0.727", "Re 2.792 -3.204 -0.727", "Re 4.174 -0.813 -0.726", "Re 1.383 4.022 -0.726", "Re 2.752 1.589 3.740", "Re 0.002 -3.176 3.742"]}, "run_times": ["r²SCAN relaxation of the perfect crystal, in the DFT code (2 atoms): 23 s on 8 vCPUs (AMD EPYC).", "r²SCAN relaxation of a fault, with single points of it and of the perfect crystal, in the DFT code (12 atoms): 305 s on 16 vCPUs (AMD EPYC).", "a search of a guest's sites and forms on the learned potential PET-MAD (144 atoms): 66 s on 16 vCPUs (AMD EPYC).", "r²SCAN runs of the wide cell without a guest, in the DFT code, 2 runs (144 atoms): 264 to 672 s each on 16 vCPUs (AMD EPYC, AMD EPYC 9755).", "r²SCAN relaxation and single point of a guest at one site, in the DFT code, 5 runs (145 atoms): 73 to 108 s each on one H100.", "PBEsol search for the perfect crystal's volume, in the DFT code (2 atoms): 11 s on 8 vCPUs (AMD EPYC).", "PBEsol single points on r²SCAN's structures, in the DFT code, 2 runs (145 atoms): 2,054 to 3,361 s each on 16 vCPUs (Intel Xeon, Intel Xeon 6975P-C).", "RPBE search for the perfect crystal's volume, in the DFT code (2 atoms): 14 s on 8 vCPUs (AMD EPYC).", "RPBE single points on r²SCAN's structures, in the DFT code, 2 runs (145 atoms): 1,828 to 2,140 s each on 16 vCPUs (Intel Xeon 6975P-C)."]}